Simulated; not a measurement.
{"series": "Pairs of N on a site of O with a defect on a site of Y in bixbyite Y2O3, at the charge +1", "what_changes": "the partner", "about": "These values are gathered from the members' own records, and the series may have further members that aren't given here. A pair of members is compared in the methods that have both. The methods disagree on it if two put it in opposite orders, each by more than any stated margin, and it's otherwise too close to tell if one is within that margin. Signs are counted likewise. A percentage is null where the mean size is within the margin. Agreement between methods doesn't show that they're right.", "quantities": [{"quantity": "the relaxation volume with the Fermi level tied to the conduction band's edge, in Å³", "methods_and_checks": ["Plane-wave PAW DFT, from supercells' stresses, with each method on its own lattice. Against measurements, and as a share of their mean size, HSE06 missed the volumes of 12 dopants in Si, Ge, GaAs and diamond by 20% on average, the pressure shifts of 16 levels in Si, Ge, GaAs and InP by 19%, and the traceless dipoles of 6 defects in Si and diamond by 26%, with every clear sign right. Most of those levels' shifts are largely the band's own. No other host was checked, and so no oxide or nitride."], "members": [{"member": "Ca on a site of Y", "HSE06": 9.1, "DD-r²SCAN": 8.6, "r²SCAN": 8.4}, {"member": "Ge on a site of Y", "HSE06": -3.4, "DD-r²SCAN": -3.8, "r²SCAN": -4.0}, {"member": "Hf on a site of Y", "HSE06": -0.3, "DD-r²SCAN": -0.4, "r²SCAN": -1.0}, {"member": "Si on a site of Y", "HSE06": -5.9, "DD-r²SCAN": -6.2, "r²SCAN": -6.7}, {"member": "a vacancy of Y", "HSE06": 5.0, "DD-r²SCAN": 4.3, "r²SCAN": 4.1}], "agreement": {"margin": 0.7, "all methods": {"on_each_member's_sign": {"agree": 4, "disagree": 0, "too_close_to_tell": 1}, "on_each_pair's_order": {"agree": 10, "disagree": 0}}, "DD-r²SCAN against HSE06": {"on_each_member's_sign": {"agree": 4, "disagree": 0, "too_close_to_tell": 1}, "on_each_pair's_order": {"agree": 10, "disagree": 0}, "mean_difference": -0.4, "mean_absolute_difference_as_percent_of_the_mean_size": 8.4, "mean_absolute_difference_in_changes_between_members_as_percent_of_their_mean_size": 3.6}, "r²SCAN against HSE06": {"on_each_member's_sign": {"agree": 4, "disagree": 0, "too_close_to_tell": 1}, "on_each_pair's_order": {"agree": 10, "disagree": 0}, "mean_difference": -0.74, "mean_absolute_difference_as_percent_of_the_mean_size": 15.6, "mean_absolute_difference_in_changes_between_members_as_percent_of_their_mean_size": 1.8}}}]}